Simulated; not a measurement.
{"series": "Wet etching by F⁻, with no further water molecules: Si(GeH₃)–GeH₃, with H or OH on the centre", "what_changes": "the number of OH groups on the centre", "about": "These values are gathered from the members' own records, and the series may have further members that aren't given here. A pair of members is compared in the methods that have both. The methods disagree on it if two put it in opposite orders, each by more than any stated margin, and it's otherwise too close to tell if one is within that margin. Signs are counted likewise. A percentage is null where the mean size is within the margin. Agreement between methods doesn't show that they're right.", "quantities": [{"quantity": "the free-energy barrier at 25 °C, in kJ/mol, as the largest rise from the separate reactants, their complex or an intermediate", "methods_and_checks": ["Each cluster is a free molecule, whose name gives the bond that breaks after a dash, or as atoms 1 and 2 of its SMILES, and one step's rate isn't a film's etch rate. The functionals' values are def2-TZVPD single points by PySCF 2.15.1, in SMD water unless another continuum is named, on B3LYP-D4's structures, which a learned potential proposed, and with B3LYP-D4's vibrations. Any CCSD(T) is Psi4 1.11's DLPNO, with MP2's correction to the basis limit and ωB97M-V's solvation. The separate reactants are the cluster alone, and the etchant with its waters, each at 1 mol/L but for water, which is pure. Every method's barrier is along the path whose top is the lowest found by ωB97M-V, though it may start from a minimum beside that path, and every method's highest free energy is on that same path, which needn't be the lowest by the other methods. These calculations missed their check against measurements. ωB97M-V's barriers are 13 kJ/mol (17%) off on average for molecules in water, and order 49 of 53 clearly different pairs rightly, but its differences are about as far off as the measured ones are large. Against films' etch rates it's 27 kJ/mol (30%) off for Si, Ge and their compounds, and 44 (54%) too low for metals' oxides. It orders only 24 of 35 clear pairs of films rightly, and wrongly makes nitride faster than silica in dilute HF, and Ge slower than Si in H₂O₂.", "The continuum alone hydrates a small ion too weakly, so with few waters the separate reactants lie too high, by tens of kJ/mol where there are none, and the levels above them are too low. The barrier can still be much higher, with so little water to carry a proton or hydrate the group that leaves."], "members": [{"member": "SiH₂(GeH₃)–GeH₃", "note": "Associative. Its record lists a doubt.", "ωB97M-V": 24.5, "PBE0-D3(BJ)": 35.7, "r²SCAN-D4": 31.7, "LC-ωPBE-D3(BJ)": 38.3, "CCSD(T)": 24.8, "ωB97M-V in C-PCM": 31.4}, {"member": "Si(GeH₃)(OH)₂–GeH₃", "note": "Associative.", "ωB97M-V": 17.5, "PBE0-D3(BJ)": 27.9, "r²SCAN-D4": 23.9, "LC-ωPBE-D3(BJ)": 24.6, "CCSD(T)": 21.9, "ωB97M-V in C-PCM": 18.0}], "agreement": {"margin": 4.0, "all methods": {"on_each_member's_sign": {"agree": 2, "disagree": 0}, "on_each_pair's_order": {"agree": 0, "disagree": 0, "too_close_to_tell": 1}}, "PBE0-D3(BJ) against ωB97M-V": {"on_each_member's_sign": {"agree": 2, "disagree": 0}, "on_each_pair's_order": {"agree": 1, "disagree": 0}, "mean_difference": 10.8, "mean_absolute_difference_as_percent_of_the_mean_size": 51.4, "mean_absolute_difference_in_changes_between_members_as_percent_of_their_mean_size": 11.4}, "r²SCAN-D4 against ωB97M-V": {"on_each_member's_sign": {"agree": 2, "disagree": 0}, "on_each_pair's_order": {"agree": 1, "disagree": 0}, "mean_difference": 6.8, "mean_absolute_difference_as_percent_of_the_mean_size": 32.4, "mean_absolute_difference_in_changes_between_members_as_percent_of_their_mean_size": 11.4}, "LC-ωPBE-D3(BJ) against ωB97M-V": {"on_each_member's_sign": {"agree": 2, "disagree": 0}, "on_each_pair's_order": {"agree": 1, "disagree": 0}, "mean_difference": 10.4, "mean_absolute_difference_as_percent_of_the_mean_size": 49.8, "mean_absolute_difference_in_changes_between_members_as_percent_of_their_mean_size": 95.7}, "CCSD(T) against ωB97M-V": {"on_each_member's_sign": {"agree": 2, "disagree": 0}, "on_each_pair's_order": {"agree": 0, "disagree": 0, "too_close_to_tell": 1}, "mean_difference": 2.35, "mean_absolute_difference_as_percent_of_the_mean_size": 11.2, "mean_absolute_difference_in_changes_between_members_as_percent_of_their_mean_size": 58.6}, "ωB97M-V in C-PCM against ωB97M-V": {"on_each_member's_sign": {"agree": 2, "disagree": 0}, "on_each_pair's_order": {"agree": 1, "disagree": 0}, "mean_difference": 3.7, "mean_absolute_difference_as_percent_of_the_mean_size": 17.6, "mean_absolute_difference_in_changes_between_members_as_percent_of_their_mean_size": 91.4}}}, {"quantity": "the path's highest free energy above the separate reactants at 25 °C, in kJ/mol", "methods_and_checks": ["Each cluster is a free molecule, whose name gives the bond that breaks after a dash, or as atoms 1 and 2 of its SMILES, and one step's rate isn't a film's etch rate. The functionals' values are def2-TZVPD single points by PySCF 2.15.1, in SMD water unless another continuum is named, on B3LYP-D4's structures, which a learned potential proposed, and with B3LYP-D4's vibrations. Any CCSD(T) is Psi4 1.11's DLPNO, with MP2's correction to the basis limit and ωB97M-V's solvation. The separate reactants are the cluster alone, and the etchant with its waters, each at 1 mol/L but for water, which is pure. Every method's barrier is along the path whose top is the lowest found by ωB97M-V, though it may start from a minimum beside that path, and every method's highest free energy is on that same path, which needn't be the lowest by the other methods. These calculations missed their check against measurements. ωB97M-V's barriers are 13 kJ/mol (17%) off on average for molecules in water, and order 49 of 53 clearly different pairs rightly, but its differences are about as far off as the measured ones are large. Against films' etch rates it's 27 kJ/mol (30%) off for Si, Ge and their compounds, and 44 (54%) too low for metals' oxides. It orders only 24 of 35 clear pairs of films rightly, and wrongly makes nitride faster than silica in dilute HF, and Ge slower than Si in H₂O₂.", "The continuum alone hydrates a small ion too weakly, so with few waters the separate reactants lie too high, by tens of kJ/mol where there are none, and the levels above them are too low. The barrier can still be much higher, with so little water to carry a proton or hydrate the group that leaves."], "members": [{"member": "SiH₂(GeH₃)–GeH₃", "ωB97M-V": 20.0, "PBE0-D3(BJ)": 23.9, "r²SCAN-D4": 17.8, "LC-ωPBE-D3(BJ)": 24.8, "CCSD(T)": 23.7, "ωB97M-V in C-PCM": 21.7}, {"member": "Si(GeH₃)(OH)₂–GeH₃", "ωB97M-V": -20.7, "PBE0-D3(BJ)": -16.2, "r²SCAN-D4": -27.7, "LC-ωPBE-D3(BJ)": -11.1, "CCSD(T)": -18.7, "ωB97M-V in C-PCM": -24.4}], "agreement": {"margin": 4.0, "all methods": {"on_each_member's_sign": {"agree": 2, "disagree": 0}, "on_each_pair's_order": {"agree": 1, "disagree": 0}}, "PBE0-D3(BJ) against ωB97M-V": {"on_each_member's_sign": {"agree": 2, "disagree": 0}, "on_each_pair's_order": {"agree": 1, "disagree": 0}, "mean_difference": 4.2, "mean_absolute_difference_as_percent_of_the_mean_size": 20.6, "mean_absolute_difference_in_changes_between_members_as_percent_of_their_mean_size": 1.5}, "r²SCAN-D4 against ωB97M-V": {"on_each_member's_sign": {"agree": 2, "disagree": 0}, "on_each_pair's_order": {"agree": 1, "disagree": 0}, "mean_difference": -4.6, "mean_absolute_difference_as_percent_of_the_mean_size": 22.6, "mean_absolute_difference_in_changes_between_members_as_percent_of_their_mean_size": 11.8}, "LC-ωPBE-D3(BJ) against ωB97M-V": {"on_each_member's_sign": {"agree": 2, "disagree": 0}, "on_each_pair's_order": {"agree": 1, "disagree": 0}, "mean_difference": 7.2, "mean_absolute_difference_as_percent_of_the_mean_size": 35.4, "mean_absolute_difference_in_changes_between_members_as_percent_of_their_mean_size": 11.8}, "CCSD(T) against ωB97M-V": {"on_each_member's_sign": {"agree": 2, "disagree": 0}, "on_each_pair's_order": {"agree": 1, "disagree": 0}, "mean_difference": 2.85, "mean_absolute_difference_as_percent_of_the_mean_size": 14.0, "mean_absolute_difference_in_changes_between_members_as_percent_of_their_mean_size": 4.2}, "ωB97M-V in C-PCM against ωB97M-V": {"on_each_member's_sign": {"agree": 2, "disagree": 0}, "on_each_pair's_order": {"agree": 1, "disagree": 0}, "mean_difference": -1.0, "mean_absolute_difference_as_percent_of_the_mean_size": 13.3, "mean_absolute_difference_in_changes_between_members_as_percent_of_their_mean_size": 13.3}}}]}